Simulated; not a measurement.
{"formula": "PaSc3Tc3", "space_group": "R3m", "property": "plasma frequency and Fermi velocity", "method": {"name": "r²SCAN", "program": "The DFT code and BoltzTraP2 26.3.1", "known_error": "In our tests on 28 metals, its plasma frequencies missed the measured ones by 13% in the median and were mostly too high, most of all in the magnets Fe and FeSn, at 1.7 and 2.6 times the measured."}, "notes": ["BoltzTraP2 interpolated the bands from 189 irreducible k-points. The sums over the Fermi surface are at 300 K, without spin–orbit coupling. The plasma frequency is Drude's, unscreened. All electrons are taken to have one mean free path λ, which isn't calculated. Correlations that make electrons heavier are left out.", "In reality an actinide's 5f bands are much changed by spin–orbit coupling and by correlation, which are left out, so these figures are only a rough guide wherever those bands reach the Fermi level.", "The remaining notes are on the crystal's structure and ground state.", "Few compounds of Pa have been made, so a missing competing phase is likelier than usual.", "DFT can miss strong correlation in the 5f bands of protactinium, so the real states at the Fermi level may be quite different."], "structure": {"cell": {"a": 9.084, "c": 5.642}, "sites": [["Pa", "3a", 0, 0, 0], ["Sc", "9b", 0.138, 0.862, 0.4689], ["Tc", "9b", 0.1548, 0.8452, 0.9542]], "relaxed_in": "r²SCAN", "starting_structure": "a guess, made by putting other elements into another crystal's structure, and relaxing or resizing it with learned potentials"}, "values": {"plasma_frequency_eV": 3.4, "rms_fermi_velocity_1e5_m_per_s": 3.05, "resistivity_times_mean_free_path_1e-16_ohm_m2": 14.4, "lowest_plasma_frequency_eV": 3.26, "highest_plasma_frequency_eV": 3.47, "resistivity_times_mean_free_path_along_best_axis_1e-16_ohm_m2": 13.8, "resistivity_times_mean_free_path_along_worst_axis_1e-16_ohm_m2": 15.7}, "ground_state": {"method": "r²SCAN", "program": "dft", "energy_above_hull_meV_per_atom": 0, "magnetic_order": "none"}, "notes_on_the_results": {"notes": ["The plasma frequency is 3.47 eV in the ab plane and 3.26 along c, with a root mean square of 3.40. On their own k-mesh, these sums have 0.91 states per eV and atom at the Fermi level.", "The resistivity times λ is 13.8 × 10⁻¹⁶ Ω m² in the ab plane and 15.7 along c, with a harmonic mean of 14.4."]}, "run_times": {"this_property": ["r²SCAN single point with band energies, 2 runs (7 atoms, 7×7×7 k-mesh): 41 s (bands at 189 k-points) and 42 s (bands at 73 k-points) on 4 vCPUs.", "r²SCAN single point with band energies (7 atoms, 7×7×7 k-mesh, bands at 320 k-points): 25 s on 16 vCPUs (Intel Xeon).", "BoltzTraP2, band interpolation and Boltzmann transport, 2 runs (7 atoms, 6 bands): 3 s (73 irreducible k-points) and 3 s (189 irreducible k-points) on 4 vCPUs (AMD EPYC).", "Together these used 13 vCPU-minutes."]}}